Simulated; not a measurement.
{"series": "Clusters of 3 atoms on bare monoclinic ZrO₂(-111)", "what_changes": "the metal", "about": "These values are gathered from the members' own records, and the series may have further members that aren't given here. A pair of members is compared in the methods that have both. The methods disagree on it if two put it in opposite orders, each by more than any stated margin, and it's otherwise too close to tell if one is within that margin. Signs are counted likewise. A percentage is null where the mean size is within the margin. Agreement between methods doesn't show that they're right.", "quantities": [{"quantity": "heaped less flat, for the whole cluster (positive if flat is lower), in eV", "methods_and_checks": ["Slab DFT in our DFT code, on the lowest flat and heaped clusters that a search with learned potentials and DFT found. Each semilocal method relaxed those, and any hybrid's or VASP's values are single points. A positive binding is a gain. One that breaks or much stretches a bond of the slab counts as reacted, and is used only where no other was found, or where most clusters react. A cluster is heaped if an atom sits on top of others, or stands over 1.2 Å above one and clearly further from the slab, so an upright one counts. Any other is called flat, and can be tilted, puckered or even three-dimensional. Either may be a saddle. This method missed our own marks against measurements. In r²SCAN+rVV10, dimers' binding on metals had a median error of 47% (0.09 eV; always guessing the measured median gives 34%), too strong in 6 of 14, with the right sign in 10 of 11 changes over 0.1 eV. Lone atoms' binding, nearly all on metals, had a median error of 26% (0.53 eV; always guessing the measured median gives 15%), too strong in 21 of 26, with the right sign in 48 of 62 changes over 0.1 eV. Whether the flat cluster of six is the lower gave the observed wetting in 50 of 59 pairs, and wrongly said 'wets' in 9 and 'does not wet' in 0, while guessing that metals alone are wetted gets 50. No nitride, silica or passivated face was among these. The search can miss a form's lowest cluster, and the slab, its mesh or a sheet's cell can be too small. A search of twice the effort from another seed, on 25 random pairs whose surface mostly stays intact, ended over 0.1 eV lower for 8 of 129 structures and as much higher for 1 (by at most 1.2 eV, or 11% of that one's binding against free atoms). It found 6 forms that the first hadn't, and missed 3. With a denser mesh (and a metal one layer thicker) or a wider sheet, the binding per atom of 12 clusters of four against free atoms moved by at most 0.09 eV (2%). Heaped less flat moved by at most 0.11 eV (10% of its mean size), but for one case whose new search missed the lowest heap, by 2.0 eV."], "members": [{"member": "Co", "note": "Its own record lists doubts.", "r²SCAN+rVV10": 0.55, "PBEsol": 0.31, "rev-vdW-DF2": 0.2}, {"member": "Cu", "r²SCAN+rVV10": 0.34, "PBEsol": 0.33, "rev-vdW-DF2": 0.28}, {"member": "Ir", "note": "Its own record lists doubts.", "r²SCAN+rVV10": -0.67, "PBEsol": -0.81, "rev-vdW-DF2": -0.78}, {"member": "Rh", "note": "Its own record lists doubts.", "r²SCAN+rVV10": 0.29, "PBEsol": 0.07, "rev-vdW-DF2": 0.1}, {"member": "Ru", "note": "Its flat form's atoms differ in height by 1.0 Å, so that form isn't a level layer. Its own record lists doubts.", "r²SCAN+rVV10": -0.04, "rev-vdW-DF2": 0.45}, {"member": "W", "note": "A reacted structure lies 0.3 eV lower in r²SCAN+rVV10. Its own record lists doubts.", "r²SCAN+rVV10": 0.52, "PBEsol": 0.55, "rev-vdW-DF2": 0.38}], "agreement": {"margin": 0.05, "all methods": {"on_each_member's_sign": {"agree": 5, "disagree": 0, "too_close_to_tell": 1}, "on_each_pair's_order": {"agree": 8, "disagree": 5, "too_close_to_tell": 2}}, "rev-vdW-DF2 against r²SCAN+rVV10": {"on_each_member's_sign": {"agree": 5, "disagree": 0, "too_close_to_tell": 1}, "on_each_pair's_order": {"agree": 8, "disagree": 5, "too_close_to_tell": 2}, "mean_difference": -0.06, "mean_absolute_difference_as_percent_of_the_mean_size": 55.6, "mean_absolute_difference_in_changes_between_members_as_percent_of_their_mean_size": 59.0}, "PBEsol against r²SCAN+rVV10": {"on_each_member's_sign": {"agree": 5, "disagree": 0}, "on_each_pair's_order": {"agree": 7, "disagree": 0, "too_close_to_tell": 3}, "mean_difference": -0.116, "mean_absolute_difference_as_percent_of_the_mean_size": 27.0, "mean_absolute_difference_in_changes_between_members_as_percent_of_their_mean_size": 28.1}}}, {"quantity": "binding per atom, against lone adatoms, in eV", "methods_and_checks": ["Slab DFT in our DFT code, on the lowest flat and heaped clusters that a search with learned potentials and DFT found. Each semilocal method relaxed those, and any hybrid's or VASP's values are single points. A positive binding is a gain. One that breaks or much stretches a bond of the slab counts as reacted, and is used only where no other was found, or where most clusters react. A cluster is heaped if an atom sits on top of others, or stands over 1.2 Å above one and clearly further from the slab, so an upright one counts. Any other is called flat, and can be tilted, puckered or even three-dimensional. Either may be a saddle. This method missed our own marks against measurements. In r²SCAN+rVV10, dimers' binding on metals had a median error of 47% (0.09 eV; always guessing the measured median gives 34%), too strong in 6 of 14, with the right sign in 10 of 11 changes over 0.1 eV. Lone atoms' binding, nearly all on metals, had a median error of 26% (0.53 eV; always guessing the measured median gives 15%), too strong in 21 of 26, with the right sign in 48 of 62 changes over 0.1 eV. Whether the flat cluster of six is the lower gave the observed wetting in 50 of 59 pairs, and wrongly said 'wets' in 9 and 'does not wet' in 0, while guessing that metals alone are wetted gets 50. No nitride, silica or passivated face was among these. The search can miss a form's lowest cluster, and the slab, its mesh or a sheet's cell can be too small. A search of twice the effort from another seed, on 25 random pairs whose surface mostly stays intact, ended over 0.1 eV lower for 8 of 129 structures and as much higher for 1 (by at most 1.2 eV, or 11% of that one's binding against free atoms). It found 6 forms that the first hadn't, and missed 3. With a denser mesh (and a metal one layer thicker) or a wider sheet, the binding per atom of 12 clusters of four against free atoms moved by at most 0.09 eV (2%). Heaped less flat moved by at most 0.11 eV (10% of its mean size), but for one case whose new search missed the lowest heap, by 2.0 eV."], "members": [{"member": "Co", "note": "Its own record lists doubts.", "r²SCAN+rVV10": 0.92, "PBEsol": 1.46, "rev-vdW-DF2": 1.3}, {"member": "Cu", "r²SCAN+rVV10": 0.86, "PBEsol": 0.98, "rev-vdW-DF2": 0.88}, {"member": "Ir", "note": "Its own record lists doubts.", "r²SCAN+rVV10": 1.6, "PBEsol": 1.65, "rev-vdW-DF2": 1.67}, {"member": "Mo", "note": "Its flat form's atoms differ in height by 1.0 Å, so that form isn't a level layer. Its own record lists doubts.", "r²SCAN+rVV10": 1.83, "PBEsol": 2.09, "rev-vdW-DF2": 2.08}, {"member": "Rh", "note": "Its own record lists doubts.", "r²SCAN+rVV10": 0.79, "PBEsol": 0.86, "rev-vdW-DF2": 0.79}, {"member": "Ru", "note": "Its flat form's atoms differ in height by 1.0 Å, so that form isn't a level layer. Its own record lists doubts.", "r²SCAN+rVV10": 1.07, "PBEsol": 1.04, "rev-vdW-DF2": 1.04}, {"member": "W", "note": "A reacted structure lies 0.3 eV lower in r²SCAN+rVV10. Its own record lists doubts.", "r²SCAN+rVV10": 2.21, "PBEsol": 2.16, "rev-vdW-DF2": 2.18}], "agreement": {"margin": 0.04, "all methods": {"on_each_member's_sign": {"agree": 7, "disagree": 0}, "on_each_pair's_order": {"agree": 20, "disagree": 1}}, "PBEsol against r²SCAN+rVV10": {"on_each_member's_sign": {"agree": 7, "disagree": 0}, "on_each_pair's_order": {"agree": 20, "disagree": 1}, "mean_difference": 0.137, "mean_absolute_difference_as_percent_of_the_mean_size": 12.1, "mean_absolute_difference_in_changes_between_members_as_percent_of_their_mean_size": 35.2}, "rev-vdW-DF2 against r²SCAN+rVV10": {"on_each_member's_sign": {"agree": 7, "disagree": 0}, "on_each_pair's_order": {"agree": 20, "disagree": 1}, "mean_difference": 0.0943, "mean_absolute_difference_as_percent_of_the_mean_size": 8.4, "mean_absolute_difference_in_changes_between_members_as_percent_of_their_mean_size": 27.0}}}, {"quantity": "energy per atom over the bulk metal, in eV", "methods_and_checks": ["Slab DFT in our DFT code, on the lowest flat and heaped clusters that a search with learned potentials and DFT found. Each semilocal method relaxed those, and any hybrid's or VASP's values are single points. A positive binding is a gain. One that breaks or much stretches a bond of the slab counts as reacted, and is used only where no other was found, or where most clusters react. A cluster is heaped if an atom sits on top of others, or stands over 1.2 Å above one and clearly further from the slab, so an upright one counts. Any other is called flat, and can be tilted, puckered or even three-dimensional. Either may be a saddle. This method missed our own marks against measurements. In r²SCAN+rVV10, dimers' binding on metals had a median error of 47% (0.09 eV; always guessing the measured median gives 34%), too strong in 6 of 14, with the right sign in 10 of 11 changes over 0.1 eV. Lone atoms' binding, nearly all on metals, had a median error of 26% (0.53 eV; always guessing the measured median gives 15%), too strong in 21 of 26, with the right sign in 48 of 62 changes over 0.1 eV. Whether the flat cluster of six is the lower gave the observed wetting in 50 of 59 pairs, and wrongly said 'wets' in 9 and 'does not wet' in 0, while guessing that metals alone are wetted gets 50. No nitride, silica or passivated face was among these. The search can miss a form's lowest cluster, and the slab, its mesh or a sheet's cell can be too small. A search of twice the effort from another seed, on 25 random pairs whose surface mostly stays intact, ended over 0.1 eV lower for 8 of 129 structures and as much higher for 1 (by at most 1.2 eV, or 11% of that one's binding against free atoms). It found 6 forms that the first hadn't, and missed 3. With a denser mesh (and a metal one layer thicker) or a wider sheet, the binding per atom of 12 clusters of four against free atoms moved by at most 0.09 eV (2%). Heaped less flat moved by at most 0.11 eV (10% of its mean size), but for one case whose new search missed the lowest heap, by 2.0 eV."], "members": [{"member": "Co", "note": "Its own record lists doubts.", "r²SCAN+rVV10": 1.92, "PBEsol": 2.23, "rev-vdW-DF2": 2.08}, {"member": "Cu", "r²SCAN+rVV10": 1.65, "PBEsol": 1.65, "rev-vdW-DF2": 1.47}, {"member": "Ir", "note": "Its own record lists doubts.", "r²SCAN+rVV10": 2.87, "PBEsol": 2.93, "rev-vdW-DF2": 2.77}, {"member": "Mo", "note": "Its flat form's atoms differ in height by 1.0 Å, so that form isn't a level layer. Its own record lists doubts.", "r²SCAN+rVV10": 2.88, "PBEsol": 2.88, "rev-vdW-DF2": 2.76}, {"member": "Rh", "note": "Its own record lists doubts.", "r²SCAN+rVV10": 2.29, "PBEsol": 2.52, "rev-vdW-DF2": 2.38}, {"member": "Ru", "note": "Its flat form's atoms differ in height by 1.0 Å, so that form isn't a level layer. Its own record lists doubts.", "r²SCAN+rVV10": 2.95, "PBEsol": 3.12, "rev-vdW-DF2": 2.97}, {"member": "W", "note": "A reacted structure lies 0.3 eV lower in r²SCAN+rVV10. Its own record lists doubts.", "r²SCAN+rVV10": 3.7, "PBEsol": 3.59, "rev-vdW-DF2": 3.46}], "agreement": {"margin": 0.04, "all methods": {"on_each_member's_sign": {"agree": 7, "disagree": 0}, "on_each_pair's_order": {"agree": 20, "disagree": 0, "too_close_to_tell": 1}}, "PBEsol against r²SCAN+rVV10": {"on_each_member's_sign": {"agree": 7, "disagree": 0}, "on_each_pair's_order": {"agree": 20, "disagree": 0, "too_close_to_tell": 1}, "mean_difference": 0.0943, "mean_absolute_difference_as_percent_of_the_mean_size": 4.8, "mean_absolute_difference_in_changes_between_members_as_percent_of_their_mean_size": 21.5}, "rev-vdW-DF2 against r²SCAN+rVV10": {"on_each_member's_sign": {"agree": 7, "disagree": 0}, "on_each_pair's_order": {"agree": 20, "disagree": 0, "too_close_to_tell": 1}, "mean_difference": -0.0529, "mean_absolute_difference_as_percent_of_the_mean_size": 5.0, "mean_absolute_difference_in_changes_between_members_as_percent_of_their_mean_size": 21.4}}}]}